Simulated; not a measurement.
{"property": "local vibrational modes of a defect", "host": "β-Ga₂O₃", "formula": "Ga2O3", "defect": "N on a site of O paired with a vacancy of O", "symbol": "N_O–v_O", "charge": "-1", "space_group_of_the_host": "C2/m", "series": ["Local modes of N on a site of O paired with another defect, in β-Ga₂O₃", "Local modes of N_O–v_O in β-Ga₂O₃, by charge", "Local modes of N_O–v_O(-1) across hosts"], "method": "Every value is calculated by DFT, and not measured, in the plane-wave PAW program VASP 6.6.1, and is in the meta-GGA r²SCAN unless it's under another method's name. The cell has 80 sites, on the lattice of r²SCAN in our DFT code, with one mean-value k-point, a cutoff of 500 eV and the PAW files Ga_d_GW, N_GW_new and O_GW_new. Its charge has a uniform background, and its forces no correction for that. Each run began with a rough one in PBEsol, from neutral atoms, whose mismatch in charge can set off a BRMIX warning there. The form and spin that it starts from were the lowest at this charge in HSE06, in a search of many sites, shapes and spins in our DFT code, on an earlier build, in which this charge is stable for some Fermi levels. That leaves out states whose carrier spreads into the host's bands. Such a search misses a lower form in about 4% of cases. r²SCAN relaxed that start, and moved the light atom (N#1) by ±0.02 Å along three axes. The other force constants began as the perfect supercell's in r²SCAN, with guessed springs for new bonds. Those that a local mode needs were then calculated, by further moves along it, until at least 95% of it lay along calculated moves. That analysis is by our own code. To compare methods, the screened hybrid HSE06 and the GGAs PBEsol and RPBE were each set to relax the defect in that cell, and to move it there along the highest of those modes, up to three (only the highest of a degenerate set), allowing for a small change in their shape. All keep that one lattice. Each method's own would change its values. There is no dispersion term, spin–orbit coupling, temperature or zero-point expansion of the lattice.", "lab_check": "For modes of heavier atoms, r²SCAN passed a check against 45 measured lines in semiconductors, with none in an oxide. It found no mode for one. Its harmonic values of the rest were 2.0% off on average and 9% at worst, and its changes between defects in one host were 8% off, with the right sign in 269 of the 270 that were over 3%. HSE06 was about 2% off, and PBEsol and RPBE 3 to 4% too low. Over both H and heavier atoms, 45 isotope shifts were 4.6% off. Most of the measured lines were read in abstracts, reviews and tables, and no mode in a gap of the host's bands was among them.", "known_error": "In 95 defects in oxides, nitrides and other crystals with wide gaps, a cell of about twice this size changed local modes by 0.5% on average and 2.6% at most, but for one that relaxed otherwise. A 2×2×2 k-mesh changed those of about 120 defects by 0.2% on average and 3% at most. Harder PAW files at 950 eV changed 115 defects' modes by 0.5% on average and 7% at most. Moving every atom changed three defects' by at most 0.2%. A mode near a band's edge can count as local in one cell and not in another, and one can be missed if it's weakly localised, above all in a gap, or if it lies mostly on a displaced neighbour. Under 1,000 cm⁻¹ HSE06's values, which come from its forces, are now and then rough. ", "definitions": "A local mode here lies outside the perfect crystal's phonon bands (over 1% above their top, or in a gap and 2.5% clear of them), and has at least 30% of its kinetic energy on the light atoms and their neighbours. The defect's other atoms may have modes of their own, which are given apart, and only where they were calculated and lie over 2% above the bands. The point group is that of the atoms within about 3 Å of the defect, to 0.05 Å. Modes that it makes degenerate are given as one, at their mean, since the cell's shape and its k-points can split them, and can lower the point group too. Wavenumbers are harmonic unless they're called anharmonic, and are for each element's commonest isotope. Whether a mode shows in infrared absorption or Raman scattering isn't calculated. A light atom's force constants and own wavenumbers are with every other atom held, along its three principal axes, and aren't lines of a spectrum. Its quartiles are those of the wavenumbers among which its kinetic energy along that axis is shared once all atoms move. Inside the host's bands these are rough, since they rest mostly on the perfect crystal's force constants, and are no sharp lines. A small v is a vacancy.", "structure_in_r²SCAN": {"shape": "One N lies on a 4-fold site of O, with 4 Ga at 1.86 to 1.98 Å. A 3-fold site of O is empty, 2.86 Å from the N. Of the host's other atoms, these have drawn together: Ga–Ga from 3.04 to 2.49 Å.", "point_group": "C1", "atoms_Å": {"N#1": "0.000 0.000 0.000", "Ga#2": "-1.334 -0.040 1.291", "Ga#3": "0.318 1.423 -1.284", "Ga#4": "1.805 -0.052 0.770", "Ga#5": "0.100 -1.482 -1.304", "O#6": "0.539 -0.014 -2.570"}, "largest_force_left_eV/Å": 0.007}, "electrons_in_r²SCAN": {"net_spin_μB": 0, "least_gap_within_one_spin_at_the_k_point_eV": 3.33, "energies_of_other_net_spins_above_it_unrelaxed_eV": {"2 μB": 3.44}}, "top_of_the_host's_phonon_bands_in_r²SCAN": "809 cm⁻¹, from the force constants of a perfect cell of 170 sites. Those lack the long-range field of the longest longitudinal optical waves, which may lie higher, or in a gap. Without that field a gap among the optical bands can also close, and a mode in it then isn't listed.", "local_modes": [{"r²SCAN_wavenumber_cm⁻¹": 850, "degeneracy": 1, "lies": "5% above the host's phonon bands, but so near them that the longest longitudinal optical waves, which the cell lacks, may reach it", "motion": "It mainly stretches Ga#2–N#1.", "shares_of_its_kinetic_energy": {"N#1": 0.73, "O#6": 0.14, "Ga#2": 0.03}, "moves_for_a_longest_of_1": {"N#1": "0.68 0.08 -0.73", "Ga#2": "-0.07 0.00 0.07", "O#6": "0.04 0.02 0.40"}, "changes_of_bonds_with_those_moves": {"N#1–Ga#2": 1.09, "N#1–Ga#3": -0.69, "N#1–Ga#4": -0.34, "N#1–Ga#5": -0.47}, "isotopes_in_r²SCAN": [{"change": "¹⁵N in place of ¹⁴N at N#1", "wavenumber_cm⁻¹": 830, "shift_cm⁻¹": -19.9}, {"change": "¹⁸O in place of ¹⁶O at O#6", "wavenumber_cm⁻¹": 845, "shift_cm⁻¹": -5.2}], "by_method_cm⁻¹": {"r²SCAN": 850, "HSE06": 848, "PBEsol": 821, "RPBE": 835}, "methods'_range_as_%_of_their_mean": 3.5}], "light_atoms_in_r²SCAN": [{"atom": "N#1", "neighbours_Å": {"Ga#2": 1.857, "Ga#3": 1.943, "Ga#4": 1.963, "Ga#5": 1.977}, "principal_axes": [{"axis": "-0.68 -0.09 0.72", "force_constant_eV/Å²": 32.6, "own_wavenumber_cm⁻¹": 796, "quartiles_cm⁻¹": [790, 850, 850]}, {"axis": "0.51 0.66 0.56", "force_constant_eV/Å²": 17.8, "own_wavenumber_cm⁻¹": 587, "quartiles_cm⁻¹": [560, 590, 630]}, {"axis": "-0.53 0.75 -0.41", "force_constant_eV/Å²": 16.6, "own_wavenumber_cm⁻¹": 568, "quartiles_cm⁻¹": [550, 580, 610]}]}], "bonds_by_method_Å": {"N#1–Ga#2": {"r²SCAN": 1.857, "HSE06": 1.857, "PBEsol": 1.857, "RPBE": 1.853}}, "host_crystal": {"primitive_cell_Å": ["0.0000 3.0398 0.0000", "-1.3888 0.0000 5.6410", "6.1283 -1.5199 0.0022"], "supercell_matrices": {"80 sites": [[-1, 1, -1], [2, 0, -1], [-3, -1, -1]]}}, "run_times": ["r²SCAN relaxation, force constants and local modes, in VASP, in the small cell (79 atoms): 2,276 s on 16 vCPUs (AMD EPYC).", "HSE06 relaxation and displacements, in VASP, in the small cell (79 atoms): 2,581 s on 32 vCPUs (Intel Xeon).", "PBEsol relaxation and displacements, in VASP, in the small cell (79 atoms): 530 s on 16 vCPUs (AMD EPYC).", "RPBE relaxation and displacements, in VASP, in the small cell (79 atoms): 706 s on 16 vCPUs (AMD EPYC).", "r²SCAN single point at another spin, in VASP, in the small cell (79 atoms): 304 s on 16 vCPUs (AMD EPYC)."]}